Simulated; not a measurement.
{"formula": "Rb6AlP3", "space_group": "P2_1/m", "property": "band gap", "method": {"name": "HSE06, without phonons or spin–orbit coupling, but for the values that name the coupling", "program": "dft", "known_error": "In our tests on 150 semiconductors to which it gave 1 to 4 eV, HSE06 missed the measured gap by 0.3 eV on average, and was up to about 1 eV too narrow in ionic ones."}, "notes": ["Coordinates of k are in the reciprocal axes of the conventional cell."], "values": {"band_gap_eV": 1.24, "gap_type": "indirect", "valence_top_at": "zone-boundary point k = (0.5, 0, 0)", "conduction_bottom_at": "Γ", "least_direct_gap_eV": 1.36, "least_direct_gap_at": "Γ", "band_gap_with_spin_orbit_eV": 1.24}, "structure": {"cell": {"a": 9.739, "b": 5.848, "c": 11.35, "beta": 100.82}, "sites": [["Rb", "2e", 0.039, 0.25, 0.0732], ["Rb", "2e", 0.0551, 0.25, 0.4564], ["Rb", "2e", 0.3666, 0.25, 0.9809], ["Rb", "2e", 0.3878, 0.25, 0.3274], ["Rb", "2e", 0.403, 0.25, 0.6333], ["Rb", "2e", 0.7553, 0.25, 0.2211], ["Al", "2e", 0.825, 0.25, 0.721], ["P", "2e", 0.0673, 0.25, 0.7699], ["P", "2e", 0.687, 0.25, 0.8729], ["P", "2e", 0.7139, 0.25, 0.5203]], "relaxed_in": "r²SCAN+rVV10", "starting_structure": "a guess, made by putting other elements into another crystal's structure, and relaxing or resizing it with learned potentials"}, "ground_state": {"method": "r²SCAN+rVV10", "program": "dft", "energy_above_hull_meV_per_atom": 0, "band_gap_eV": 0.93, "magnetic_order": "none"}, "notes_on_the_results": {"notes": ["Spin–orbit coupling doesn't change the gap in r²SCAN on this structure, and so is taken not to change HSE06's."]}, "run_times": {"this_property": ["HSE06 single point with band energies (20 atoms, 30 k-points, bands at 6 k-points): 31 s on 32 vCPUs (Intel Xeon).", "r²SCAN single point (20 atoms, 18 k-points): 25 s on 4 vCPUs (Intel Xeon).", "r²SCAN single point (20 atoms, 72 k-points): 11 s on 16 vCPUs (Intel Xeon).", "r²SCAN single point with band energies, 2 runs (20 atoms, 18 k-points): 9 s (bands at 21 k-points) and 14 s (bands at 47 k-points) on 16 vCPUs (Intel Xeon).", "r²SCAN+SOC single point with band energies (20 atoms, 18 k-points, with a search for the band edges over many further k-points): 23 s on 16 vCPUs (Intel Xeon).", "Together these used 33 vCPU-minutes.", "Of these, the runs added for a study of the band edges with spin–orbit coupling (methods run: r²SCAN, r²SCAN+SOC) used 17 vCPU-minutes.", "A calculation may also rest on runs that weren't added for it."]}}